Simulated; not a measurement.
{"series": "Single impacts of O at 5 eV on bare monoclinic HfO₂(-111), along the normal", "what_changes": "the aim", "about": "These values are gathered from the members' own records, and the series may have further members that aren't given here. A pair of members is compared in the methods that have both. The methods disagree on it if two put it in opposite orders, each by more than any stated margin, and it's otherwise too close to tell if one is within that margin. Signs are counted likewise. A percentage is null where the mean size is within the margin. Agreement between methods doesn't show that they're right.", "quantities": [{"quantity": "the share of its energy that the projectile takes away, in %", "methods_and_checks": ["Each value is from one trajectory of a neutral atom into a slab at rest, by Born–Oppenheimer dynamics in VASP in the functional that is named. It hasn't been checked against measurements. The periodic cells are small, which can change what leaves and the damage. Such cells were tested against much larger ones with Ar, on a learned potential. Where either cell lost an atom off its top, both lost as many in about 70%. The counts of broken bonds differed by 28% of their mean. Bonds are judged by distance."], "members": [{"member": "a point 0.1 Å from the highest Hf atom", "note": "In r²SCAN: The O is reflected, and keeps 1.84 eV (36.7% of its energy). Nothing else leaves within 179 fs. No bond is left broken or new. Its own record lists a doubt.", "r²SCAN": 36.7, "PBEsol": 32.7, "RPBE": 31.0}, {"member": "point 1 of an evenly scattered sequence", "note": "In r²SCAN: The O stays, and once relaxed lies 0.2 Å beneath the host's top, bonded to 3 Hf and 1 O (1.48 to 3.01 Å). Nothing leaves within 252 fs. Once relaxed, the slab's remaining atoms are within 0.4 Å of their places, and no bond between them is broken or new. Its own record lists a doubt.", "r²SCAN": 0.0}]}, {"quantity": "the projectile's greatest depth beneath the host's highest atom, in Å", "methods_and_checks": ["Each value is from one trajectory of a neutral atom into a slab at rest, by Born–Oppenheimer dynamics in VASP in the functional that is named. It hasn't been checked against measurements."], "members": [{"member": "a point 0.1 Å from the highest Hf atom", "note": "Its own record lists a doubt.", "r²SCAN": -0.61, "PBEsol": -0.59, "RPBE": -0.6}, {"member": "point 1 of an evenly scattered sequence", "note": "Its own record lists a doubt.", "r²SCAN": 0.93}]}, {"quantity": "the greatest kinetic energy of any of the slab's atoms, in eV", "methods_and_checks": ["Each value is from one trajectory of a neutral atom into a slab at rest, by Born–Oppenheimer dynamics in VASP in the functional that is named. It hasn't been checked against measurements."], "members": [{"member": "a point 0.1 Å from the highest Hf atom", "note": "Its own record lists a doubt.", "r²SCAN": 1.58, "PBEsol": 1.73, "RPBE": 1.49}, {"member": "point 1 of an evenly scattered sequence", "note": "Its own record lists a doubt.", "r²SCAN": 2.19}]}, {"quantity": "the potential energy at the step with the greatest force on the projectile, in eV", "methods_and_checks": ["Single points in VASP on structures from one r²SCAN trajectory for each member, counted from the slab at rest and the projectile far away. All the methods share those structures, and what an impact leaves is partly chance, so their agreement doesn't make a jump between members a trend. No such energy has been checked against a measurement."], "members": [{"member": "a point 0.1 Å from the highest Hf atom", "note": "Its own record lists a doubt.", "r²SCAN": 3.96, "r²SCAN+rVV10": 3.87, "PBEsol": 3.09, "RPBE": 4.19}, {"member": "point 1 of an evenly scattered sequence", "note": "Its own record lists a doubt.", "r²SCAN": 2.69, "r²SCAN+rVV10": 2.57, "PBEsol": 1.75, "RPBE": 3.29}], "agreement": {"margin": 0.2, "all methods": {"on_each_member's_sign": {"agree": 2, "disagree": 0}, "on_each_pair's_order": {"agree": 1, "disagree": 0}}, "r²SCAN+rVV10 against r²SCAN": {"on_each_member's_sign": {"agree": 2, "disagree": 0}, "on_each_pair's_order": {"agree": 1, "disagree": 0}, "mean_difference": -0.105, "mean_absolute_difference_as_percent_of_the_mean_size": 3.2, "mean_absolute_difference_in_changes_between_members_as_percent_of_their_mean_size": 2.4}, "PBEsol against r²SCAN": {"on_each_member's_sign": {"agree": 2, "disagree": 0}, "on_each_pair's_order": {"agree": 1, "disagree": 0}, "mean_difference": -0.905, "mean_absolute_difference_as_percent_of_the_mean_size": 27.2, "mean_absolute_difference_in_changes_between_members_as_percent_of_their_mean_size": 5.5}, "RPBE against r²SCAN": {"on_each_member's_sign": {"agree": 2, "disagree": 0}, "on_each_pair's_order": {"agree": 1, "disagree": 0}, "mean_difference": 0.415, "mean_absolute_difference_as_percent_of_the_mean_size": 12.5, "mean_absolute_difference_in_changes_between_members_as_percent_of_their_mean_size": 29.1}}}]}